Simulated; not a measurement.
{"reaction": "V(SiH3)4 → V(SiH3)3 + SiH3", "what": "Loss of SiH3 from tetrakis(silyl)vanadium as a radical, in the gas", "ligands": {"SiH3": "silyl"}, "about": "Each species is calculated as one uncharged molecule in vacuum, in its lowest form found, whatever its form in a real solid, liquid or vapour. Molecules are chosen to fill series, and some have never been made.", "series": ["Loss of SiH3 from M(SiH3)4 as a radical, in the gas", "Loss of X from VX4 as a radical, in the gas"], "method": {"program": "The DFT code, in Gaussian basis sets, with all electrons and scalar relativity (X2C).", "structures": "Shapes, conformers and spins were searched with the learned potential OrbMol-v2. The lowest few of each spin were then relaxed in PBE0-D3(BJ), which also gave the harmonic vibrations. That used x2c-TZVPPall on C and H, and the energies' basis on other atoms."}, "no_result": "No intact minimum of V(SiH3)4 was found: in PBE0-D3(BJ) it rearranged as it relaxed, with 1 Si–Si bond formed.", "run_times": ["search over shapes, conformers and spins, with the learned potential OrbMol-v2, 3 runs (4 to 17 atoms): 11 to 78 s each on 4 vCPUs (AMD EPYC).", "PBE0-D3(BJ) relaxations and vibrations, in the DFT code (17 atoms): 552 s on 8 vCPUs (AMD EPYC).", "PBE0-D3(BJ) relaxations and vibrations, in the DFT code, 2 runs (4 to 13 atoms): 9 to 1,776 s each on 4 vCPUs (AMD EPYC).", "single points in four functionals, with PBE0's charges and bond orders, in the DFT code, 3 runs (4 to 13 atoms): 11 to 452 s each on 4 vCPUs (AMD EPYC)."]}